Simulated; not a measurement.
{"formula": "MnIr4Al3", "space_group": "I4/mmm", "property": "orbital make-up of the electronic states", "method": {"name": "r²SCAN, with Löwdin's projections of the states", "program": "our DFT code", "known_error": "In our tests on 61 crystals, our DFT code and VASP agreed within 0.05 eV on a centre and 1 point on a share nine times in ten, but another choice of orbitals often changes a share by 10 to 60% of itself, and typically moves a centre by 0.1 eV, or by 0.3 for an early metal's d and 0.7 for a metal's p."}, "notes": ["Our DFT code projects the states on free atoms' orbitals, made orthogonal by Löwdin's method, and our own script averages over energy, so counts and shares are approximate.", "A shell's centre is the mean energy of the middle 80% of its filled states, over all its element's atoms, and its marks are the means around their 10% and 90% points. Its count includes its share of the bonds, so a formally empty shell has one too.", "Energies are from the Fermi level, and states are counted down to −12 eV, or −17 for Al 3p. A shell may have gaps between its marks, so its centre is a mean and needn't be a level. Weight in a distant band can pull a mark far out, and the centre too.", "Densities of states are of both spins, and are converged to about 5%, except beside narrow peaks and in dips. Those at the Fermi level are averaged over about 0.1 eV, so beside a steep edge they take in its tail.", "The rest of the states lies in shells that aren't named, such as most elements' outer s, or in no orbital, as between the atoms. Most metals' empty p shells aren't projected on, so their neighbours' counts and shares take in part of that weight.", "These states are calculated without spin–orbit coupling, which would split Ir 5d.", "The remaining notes are on the crystal's structure and ground state.", "A non-collinear magnetic order, of which none was calculated, may be lower.", "r²SCAN can give a metal moments that are too large, or that the real one lacks, and can choose the wrong order."], "caution": "The crystal's structure or ground state is in some doubt; see the notes after the results.", "values": {"filled_shells": {"Mn 3d": {"electrons_per_atom": 5.5, "centre_eV": -3.03, "lower_mark_eV": -5.5, "upper_mark_eV": -0.9}, "Ir 5d": {"electrons_per_atom": 8.2, "centre_eV": -3.6, "lower_mark_eV": -6.2, "upper_mark_eV": -1.5}, "Al 3p": {"electrons_per_atom": 2.2, "centre_eV": -5.05, "lower_mark_eV": -8.7, "upper_mark_eV": -1.8}}, "states_at_the_fermi_level_per_eV_per_atom": 0.16, "mean_states_per_eV_per_atom_in_ranges_from_the_fermi_level": {"−1.5 to 0 eV": 0.36, "−0.3 to 0 eV": 0.18, "0 to 0.3 eV": 0.16, "0 to 1.5 eV": 0.38}, "shares_at_the_fermi_level_percent": {"Ir 5d": 52, "Mn 3d": 18, "Al 3p": 17, "the rest": 13}, "states_at_the_fermi_level_per_eV_per_atom_of_its_element": {"Mn 3d": 0.22, "Ir 5d": 0.17, "Al 3p": 0.072}}, "structure": {"cell": {"a": 4.243, "c": 12.065}, "sites": [["Mn", "2a", 0, 0, 0], ["Ir", "8g", 0, 0.5, 0.1272], ["Al", "2b", 0, 0, 0.5], ["Al", "4e", 0, 0, 0.2487]], "relaxed_in": "r²SCAN", "starting_structure": "a guess, made by putting other elements into another crystal's structure, and relaxing or resizing it with learned potentials"}, "ground_state": {"method": "r²SCAN", "program": "our DFT code", "energy_above_hull_meV_per_atom": 3, "magnetic_order": "antiferromagnetic", "kind_of_order_is_decided_in_this_method": false}, "notes_on_the_results": {"notes": ["Within 1.5 eV of the Fermi level the density of states, per eV and atom and averaged over about 0.1 eV, is highest (0.71) at +1.05 eV. Within 1.5 eV of the Fermi level it is lowest (0.16) at +0.05 eV.", "The remaining notes are on the crystal's structure and ground state.", "The magnetic order is undecided, since the lowest states are too close to rank with confidence.", "In its magnetic order, a distortion shifts atoms by up to 0.01 Å, which is averaged out in the structure that is given."]}, "run_times": {"this_property": ["Our DFT code, r²SCAN single point with density of states (32 atoms, 9×9×9 k-mesh, 16×16×16 k-mesh for the density of states, spin-polarised): 31 min on 16 vCPUs (AMD EPYC)."]}}